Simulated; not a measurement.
{"material": "Fm-3m CaS(100) on P4₂/mnm FeGa₃(001)", "family": "junctions of semiconductors and insulators", "design": {"substrate": "FeGa3", "film": "CaS", "fit": 1}, "method": "One abrupt interface between two stoichiometric slabs in vacuum, at 0 K, with the film strained to the substrate. Indices are on the axes of each space group's standard setting. Each crystal was relaxed beforehand in r²SCAN+rVV10 in VASP. The learned potential PET-MAD ranked its faces and endings, and with D3 chose the arrangement, and but for magnetic metals and some other magnets set the film's thinning and inner displacements and each slab's far face, which DFT holds as they are. r²SCAN+rVV10 in our DFT code (PAW, 480 eV, dipole correction) relaxed up to 6 Å on each side of the interface, and the same atoms of each slab alone, for up to three pairs of endings. The values are those of the pair whose joined cell has the lowest energy in that DFT, once their unlike far faces are allowed for. The joined cells have the same atoms, and what one far face costs more than another is taken from single points of the same method, on slabs as wide as one repeat of the ending, which have those far faces, as the potential relaxed them, under the same top. Band edges are those of the unstrained bulk crystals in HSE06, plus any spin–orbit shift, lined up by the atoms' potentials in each slab's middle, and followed to the interface along any field there. The spin–orbit shifts of FeGa₃ are from r²SCAN in VASP.", "check_against_measurements": {"summary": "The valence offsets were compared with published measurements on 103 pairs, whatever face was measured, and the conduction offsets on 40, many of them derived from measured gaps. They were 0.91 and 0.93 eV off (root mean square). Half of the valence offsets were within 0.38 eV, but 19 missed by over 1 eV, and the worst by 3.9 eV. Sorted afterwards, those with a face that is said to be made neutral by a partly filled plane, or with a warning of a field, did no better than predicting no change, and those with a gap of over 6 eV were about 1.2 eV off. The work and the dipole are unchecked. About a fifth of the library was added after this comparison: most of its magnets, ordered alloys and semimetals, every crystal of over 24 atoms, and those with Pr, Nd or a noble gas.", "properties": {"valence offset": {"bar": "missed, with a mean error in a change of 0.92 eV, against a bar of 0.35 and 1.76 for predicting no change", "least_change_taken_as_resolved": "0.95 eV"}, "conduction offset": {"bar": "missed, with a mean error in a change of 0.70 eV, against a bar of 0.35 and 1.42 for predicting no change", "least_change_taken_as_resolved": "0.95 eV"}}}, "known_limit": "Our DFT code often warns that a k-mesh, which is shifted off Γ, lacks the crystal's symmetry. For 107 bulk crystals with that warning, the HSE06 gaps were within 0.1 eV of VASP's. Its effect on the slabs is untested.", "warnings": ["Nothing tests how far the two crystals would react in time, or whether this interface could be grown. Other faces, endings or oxygen contents can give very different values."], "caution": "Some of these results are doubtful; see the notes after them.", "substrate": {"formula": "FeGa3", "space_group": "P4_2/mnm", "lattice_lengths_A": [6.168, 6.168, 6.461], "face": "(001)", "cells_in_the_ending": 1, "outer_planes_before_relaxing": "Ga₂, Fe₂Ga₂ at 1.7 Å (the cut goes through a plane of Ga₄, and leaves it partly filled, with Ga₂)", "on_the_relaxed_bare_face": "each element's outermost atom lies at a depth of 0.0 Å for Ga and 1.7 Å for Fe", "hse06_gap_eV": 0.9, "r2scan_rvv10_gap_without_spin_orbit_coupling_eV": 0.58, "spin_orbit_coupling_included": true, "bare_ionisation_energy_eV": 4.37, "bare_electron_affinity_eV": 3.46}, "film": {"formula": "CaS", "space_group": "Fm-3m", "lattice_lengths_A": [5.684, 5.684, 5.684], "face": "(100)", "cells_in_the_ending": 1, "outer_planes_before_relaxing": "CaS, CaS at 2.8 Å", "on_the_relaxed_bare_face": "each element's outermost atom lies at a depth of 0.0 Å for S and 0.1 Å for Ca", "note": "The lattice lengths are the unstrained crystal's, and the bare levels the strained film's.", "hse06_gap_eV": 3.39, "r2scan_rvv10_gap_without_spin_orbit_coupling_eV": 2.75, "spin_orbit_coupling_included": false, "bare_ionisation_energy_eV": 5.33, "bare_electron_affinity_eV": 1.93}, "fit": "5 cells of CaS(100) on 2 of FeGa₃(001), with [031] along [110], in 76.1 Å² and 182 atoms; the film is strained by −2.9% and −2.9% in the plane and +1.1% along its normal", "values": {"valence_offset_eV": -1.54, "conduction_offset_eV": 0.95, "work_of_separation_J_per_m2": 0.49, "shortest_distance_across_A": 2.45, "interface_dipole_eV": -0.58, "alignment": "straddling (type I), with the lower conduction edge in FeGa₃ and the higher valence edge in FeGa₃"}, "standard_errors": {}, "definitions": {"valence_offset_eV": "The film's valence edge less the substrate's.", "conduction_offset_eV": "The film's conduction edge less the substrate's.", "work_of_separation_J_per_m2": "The energy to part the interface into two relaxed slabs, with the film still strained.", "shortest_distance_across_A": "The shortest distance between an atom of the substrate and one of the film.", "interface_dipole_eV": "How far joining raises the film's levels against the substrate's, from where a common vacuum level puts them."}, "search": ["the learned potential PET-MAD, with D3's dispersion, relaxed 30 placings of 2 pairs of endings, and has a work of separation of 0.47 J/m² for this one", "FeGa₃ ends, before relaxing and in one cell of its face, in Ga₂, Fe₂Ga₂ at 1.7 Å (the cut goes through a plane of Ga₄, and leaves it partly filled, with Ga₂)", "CaS ends, before relaxing and in one cell of its face, in CaS, CaS at 2.8 Å"], "other_endings": ["in the same DFT with FeGa₃ ending in another arrangement of the same planes, which ranks 0.15 J/m² behind: valence offset −1.33 eV, conduction offset +1.16 eV, dipole −0.64 eV and work of separation 0.53 J/m², with a bare ionisation energy of 4.64 eV for FeGa₃ and S–Ga nearest across (its joined cell's furthest atom, of Ga, moved 0.87 Å; less sure, for next to no gap in the joined cell and states deep in a bare slab's gap)"], "bonding": "shortest distance across 2.45 Å (S–Ga, the film's atom first); contacts within 1.17 times their covalent radii and 0.7 Å of both atoms' shortest: S–Ga 2.6 per nm² at 2.45–2.52 Å, Ca–Ga 5.3 per nm² at 2.97–3.45 Å", "structure": {"cell_A": [[6.168, 6.168, 0.0], [-6.168, 6.168, 0.0], [0.0, 0.0, 56.0]], "symbols": "Ga Ga Fe Fe Ga Ga Ga Ga Ga Ga Fe Fe Ga Ga Ga Ga Ga Ga Fe Fe Ga Ga Ga Ga Ga Ga Fe Fe Ga Ga Ga Ga Ga Ga Fe Fe Ga Ga Ga Ga Ga Ga Fe Fe Ga Ga Ga Ga Ga Ga Fe Fe Ga Ga Ga Ga Ga Ga Fe Fe Ga Ga Ga Ga Ga Ga Fe Fe Ga Ga Ga Ga Ga Ga Fe Fe Ga Ga Ga Ga Ga Ga Fe Fe Ga Ga Ga Ga Ga Ga Fe Fe Ga Ga Ga Ga Ga Ga Fe Fe Ga Ga Ga Ga Ga Ga Fe Fe Ga Ga Ga Ga Ca S Ca S Ca S Ca S Ca S Ca S Ca S Ca S Ca S Ca S Ca S Ca S Ca S Ca S Ca S Ca S Ca S Ca S Ca S Ca S Ca S Ca S Ca S Ca S Ca S Ca S Ca S Ca S Ca S Ca S Ca S Ca S Ca S Ca S Ca S", "substrate_atoms": 112, "positions_from_the_learned_potential_A": [[-1.87, 9.63, 7.15], [-0.97, 7.21, 7.05], [5.19, 5.21, 8.37], [0.89, 0.9, 8.51], [0.48, 3.2, 8.23], [-3.17, 6.12, 8.19], [0.97, 5.2, 9.95], [-0.98, 7.16, 9.96], [-2.11, 10.21, 10.08], [-4.01, 8.25, 10.08], [-2.12, 8.29, 11.65], [2.13, 4.04, 11.65], [0.0, 3.09, 11.62], [-3.08, 6.16, 11.63], [2.13, 2.13, 13.18], [4.04, 4.04, 13.18], [-0.96, 7.13, 13.35], [0.96, 5.21, 13.35], [5.2, 5.2, 14.88], [0.97, 0.97, 14.88], [0.0, 3.08, 14.88], [-3.08, 6.17, 14.88], [0.96, 5.21, 16.41], [-0.96, 7.13, 16.41], [4.04, 4.04, 16.58], [2.13, 2.13, 16.58], [-2.12, 8.29, 18.11], [2.12, 4.05, 18.11], [0.0, 3.08, 18.11], [-3.08, 6.17, 18.11], [2.13, 2.13, 19.64], [4.04, 4.04, 19.64], [-0.96, 7.13, 19.81], [0.96, 5.21, 19.81], [5.2, 5.2, 21.34], [0.97, 0.97, 21.34], [0.0, 3.08, 21.34], [-3.08, 6.17, 21.34], [0.96, 5.21, 22.87], [-0.96, 7.13, 22.87], [4.04, 4.04, 23.04], [2.13, 2.13, 23.04], [-2.15, 8.3, 24.61], [2.18, 4.02, 24.55], [0.02, 3.11, 24.66], [-3.12, 6.18, 24.6], [-4.06, 8.17, 26.26], [4.04, 4.07, 26.23], [-0.99, 7.11, 26.2], [1.22, 5.26, 26.21], [5.29, 5.39, 27.84], [0.68, 0.87, 27.91], [0.17, 3.11, 28.03], [-2.41, 4.32, 28.68], [-1.1, 6.81, 29.09], [-3.65, 6.78, 29.28], [-1.87, 3.47, 7.15], [-0.97, 1.05, 7.05], [-0.97, 5.21, 8.37], [0.89, 7.07, 8.51], [0.48, 9.37, 8.23], [3.0, 6.12, 8.19], [-5.19, 5.2, 9.95], [-0.98, 0.99, 9.96], [-2.11, 4.05, 10.08], [2.16, 8.25, 10.08], [4.05, 8.29, 11.65], [-4.04, 4.04, 11.65], [0.0, 9.26, 11.62], [3.09, 6.16, 11.63], [2.13, 8.29, 13.18], [-2.13, 4.04, 13.18], [-0.96, 0.96, 13.35], [-5.21, 5.21, 13.35], [-0.97, 5.2, 14.88], [0.97, 7.13, 14.88], [0.0, 9.25, 14.88], [3.08, 6.17, 14.88], [-5.21, 5.21, 16.41], [-0.96, 0.96, 16.41], [-2.13, 4.04, 16.58], [2.13, 8.29, 16.58], [-2.12, 2.12, 18.11], [-4.05, 4.05, 18.11], [0.0, 9.25, 18.11], [3.08, 6.17, 18.11], [2.13, 8.29, 19.64], [-2.13, 4.04, 19.64], [-0.96, 0.96, 19.81], [-5.21, 5.21, 19.81], [-0.97, 5.2, 21.34], [0.97, 7.13, 21.34], [0.0, 9.25, 21.34], [3.08, 6.17, 21.34], [-5.21, 5.21, 22.87], [-0.96, 0.96, 22.87], [-2.13, 4.04, 23.04], [2.13, 8.29, 23.04], [-2.13, 2.13, 24.54], [-4.06, 4.06, 24.59], [-0.02, 9.28, 24.64], [3.11, 6.16, 24.52], [2.12, 8.29, 26.11], [-2.08, 4.09, 26.05], [5.12, 7.12, 26.2], [-5.03, 5.19, 26.43], [-0.63, 5.19, 27.52], [0.86, 7.12, 27.77], [-0.12, 9.33, 28.12], [2.97, 5.91, 28.17], [4.88, 7.37, 29.28], [2.37, 8.44, 28.97], [-1.53, 7.61, 48.86], [-0.3, 5.14, 48.95], [-0.29, 5.15, 46.07], [-1.53, 7.61, 46.04], [-1.53, 7.61, 43.19], [-0.3, 5.14, 43.19], [-0.3, 5.14, 40.32], [-1.53, 7.61, 40.32], [-1.53, 7.61, 37.44], [-0.3, 5.14, 37.44], [-0.29, 5.15, 34.58], [-1.55, 7.62, 34.63], [-1.56, 7.67, 31.89], [-0.35, 5.17, 31.74], [2.17, 6.38, 48.86], [3.4, 3.91, 48.95], [3.41, 3.91, 46.07], [2.17, 6.38, 46.04], [2.17, 6.38, 43.19], [3.4, 3.91, 43.19], [3.4, 3.91, 40.32], [2.17, 6.38, 40.32], [2.17, 6.38, 37.44], [3.4, 3.91, 37.44], [3.4, 3.94, 34.56], [2.17, 6.39, 34.55], [2.11, 6.34, 31.64], [3.38, 3.92, 31.71], [-2.76, 3.91, 48.86], [4.64, 7.61, 48.95], [4.64, 7.61, 46.07], [-2.76, 3.91, 46.04], [-2.77, 3.91, 43.19], [4.64, 7.61, 43.19], [4.64, 7.61, 40.32], [-2.77, 3.91, 40.32], [-2.77, 3.91, 37.44], [4.64, 7.61, 37.44], [4.65, 7.58, 34.59], [-2.76, 3.9, 34.58], [-2.77, 3.9, 31.79], [4.68, 7.56, 31.72], [0.94, 2.68, 48.86], [-4.0, 6.38, 48.95], [-4.0, 6.38, 46.07], [0.94, 2.68, 46.04], [0.93, 2.68, 43.19], [-4.0, 6.38, 43.19], [-4.0, 6.38, 40.32], [0.93, 2.68, 40.32], [0.93, 2.68, 37.44], [-4.0, 6.38, 37.44], [-4.03, 6.37, 34.6], [0.93, 2.68, 34.55], [0.94, 2.72, 31.67], [-4.03, 6.38, 31.74], [-0.3, 11.31, 48.86], [0.94, 8.85, 48.95], [0.94, 8.85, 46.07], [-0.3, 11.31, 46.04], [-0.3, 11.31, 43.19], [0.93, 8.84, 43.19], [0.93, 8.84, 40.32], [-0.3, 11.31, 40.32], [-0.3, 11.31, 37.44], [0.93, 8.84, 37.44], [0.94, 8.86, 34.58], [-0.3, 11.31, 34.53], [-0.31, 11.22, 31.32], [0.97, 8.83, 31.72]], "relaxed_positions_A": [[-1.87, 9.63, 7.15], [-0.97, 7.21, 7.05], [5.19, 5.21, 8.37], [0.89, 0.9, 8.51], [0.48, 3.2, 8.23], [-3.17, 6.12, 8.19], [0.97, 5.2, 9.95], [-0.98, 7.16, 9.96], [-2.11, 10.21, 10.08], [-4.01, 8.25, 10.08], [-2.12, 8.29, 11.65], [2.13, 4.04, 11.65], [0.0, 3.09, 11.62], [-3.08, 6.16, 11.63], [2.13, 2.13, 13.18], [4.04, 4.04, 13.18], [-0.96, 7.13, 13.35], [0.96, 5.21, 13.35], [5.2, 5.2, 14.88], [0.97, 0.97, 14.88], [0.0, 3.08, 14.88], [-3.08, 6.17, 14.88], [0.96, 5.21, 16.41], [-0.96, 7.13, 16.41], [4.04, 4.04, 16.58], [2.13, 2.13, 16.58], [-2.12, 8.29, 18.11], [2.12, 4.05, 18.11], [0.0, 3.08, 18.11], [-3.08, 6.17, 18.11], [2.13, 2.13, 19.64], [4.04, 4.04, 19.64], [-0.96, 7.13, 19.81], [0.96, 5.21, 19.81], [5.2, 5.2, 21.34], [0.97, 0.97, 21.34], [0.0, 3.08, 21.34], [-3.08, 6.17, 21.34], [0.96, 5.21, 22.87], [-0.96, 7.13, 22.87], [4.04, 4.04, 23.04], [2.13, 2.13, 23.04], [-2.14, 8.28, 24.6], [2.16, 4.02, 24.56], [0.02, 3.08, 24.6], [-3.12, 6.18, 24.59], [-4.07, 8.21, 26.22], [4.04, 4.06, 26.21], [-0.99, 7.11, 26.18], [1.16, 5.19, 26.23], [5.31, 5.41, 27.84], [0.59, 0.85, 27.92], [0.13, 3.1, 27.98], [-2.54, 4.47, 28.64], [-1.2, 6.94, 29.08], [-3.69, 6.89, 29.3], [-1.87, 3.47, 7.15], [-0.97, 1.05, 7.05], [-0.97, 5.21, 8.37], [0.89, 7.07, 8.51], [0.48, 9.37, 8.23], [3.0, 6.12, 8.19], [-5.19, 5.2, 9.95], [-0.98, 0.99, 9.96], [-2.11, 4.05, 10.08], [2.16, 8.25, 10.08], [4.05, 8.29, 11.65], [-4.04, 4.04, 11.65], [0.0, 9.26, 11.62], [3.09, 6.16, 11.63], [2.13, 8.29, 13.18], [-2.13, 4.04, 13.18], [-0.96, 0.96, 13.35], [-5.21, 5.21, 13.35], [-0.97, 5.2, 14.88], [0.97, 7.13, 14.88], [0.0, 9.25, 14.88], [3.08, 6.17, 14.88], [-5.21, 5.21, 16.41], [-0.96, 0.96, 16.41], [-2.13, 4.04, 16.58], [2.13, 8.29, 16.58], [-2.12, 2.12, 18.11], [-4.05, 4.05, 18.11], [0.0, 9.25, 18.11], [3.08, 6.17, 18.11], [2.13, 8.29, 19.64], [-2.13, 4.04, 19.64], [-0.96, 0.96, 19.81], [-5.21, 5.21, 19.81], [-0.97, 5.2, 21.34], [0.97, 7.13, 21.34], [0.0, 9.25, 21.34], [3.08, 6.17, 21.34], [-5.21, 5.21, 22.87], [-0.96, 0.96, 22.87], [-2.13, 4.04, 23.04], [2.13, 8.29, 23.04], [-2.13, 2.13, 24.53], [-4.06, 4.07, 24.61], [-0.02, 9.29, 24.62], [3.09, 6.16, 24.52], [2.11, 8.28, 26.11], [-2.06, 4.06, 26.05], [5.07, 7.16, 26.22], [-5.06, 5.15, 26.41], [-0.65, 5.2, 27.59], [0.81, 7.09, 27.76], [-0.16, 9.32, 28.2], [2.93, 5.91, 28.09], [4.78, 7.3, 29.34], [2.38, 8.46, 28.95], [-1.52, 7.64, 48.91], [-0.28, 5.17, 48.99], [-0.28, 5.18, 46.12], [-1.52, 7.64, 46.08], [-1.52, 7.64, 43.23], [-0.29, 5.17, 43.23], [-0.29, 5.17, 40.36], [-1.52, 7.64, 40.36], [-1.52, 7.64, 37.49], [-0.29, 5.17, 37.49], [-0.28, 5.18, 34.63], [-1.53, 7.65, 34.68], [-1.53, 7.7, 31.93], [-0.33, 5.2, 31.82], [2.18, 6.41, 48.91], [3.42, 3.94, 48.99], [3.42, 3.94, 46.12], [2.18, 6.41, 46.08], [2.18, 6.41, 43.23], [3.41, 3.94, 43.23], [3.41, 3.94, 40.36], [2.18, 6.41, 40.36], [2.18, 6.41, 37.49], [3.41, 3.94, 37.49], [3.41, 3.97, 34.6], [2.18, 6.43, 34.6], [2.13, 6.38, 31.68], [3.39, 3.96, 31.77], [-2.75, 3.94, 48.91], [4.65, 7.64, 48.99], [4.65, 7.64, 46.12], [-2.75, 3.94, 46.08], [-2.75, 3.94, 43.23], [4.65, 7.64, 43.23], [4.65, 7.64, 40.36], [-2.75, 3.94, 40.36], [-2.75, 3.94, 37.49], [4.65, 7.64, 37.49], [4.66, 7.62, 34.64], [-2.75, 3.93, 34.62], [-2.75, 3.94, 31.8], [4.7, 7.6, 31.77], [0.95, 2.71, 48.91], [-3.98, 6.41, 48.99], [-3.98, 6.41, 46.12], [0.95, 2.71, 46.08], [0.95, 2.71, 43.23], [-3.99, 6.41, 43.23], [-3.99, 6.41, 40.36], [0.95, 2.71, 40.36], [0.95, 2.71, 37.49], [-3.99, 6.41, 37.49], [-4.01, 6.4, 34.64], [0.94, 2.7, 34.61], [0.95, 2.77, 31.75], [-4.01, 6.42, 31.76], [-0.28, 11.34, 48.91], [0.95, 8.88, 48.99], [0.95, 8.88, 46.12], [-0.28, 11.34, 46.08], [-0.29, 11.34, 43.23], [0.95, 8.87, 43.23], [0.95, 8.87, 40.36], [-0.29, 11.34, 40.36], [-0.29, 11.34, 37.49], [0.95, 8.87, 37.49], [0.95, 8.89, 34.61], [-0.28, 11.34, 34.58], [-0.29, 11.26, 31.47], [0.99, 8.87, 31.73]], "largest_force_eV_per_A": 0.019}, "notes_on_the_results": {"warnings": ["FeGa₃'s bare levels, and so the dipole, are those of its partly filled plane, and may be far from a real surface's. So may the line-up, where the crystals hardly bond.", "The joined cell has rearranged, moving an atom of Ga in FeGa₃ by 2.0 Å, and another search could end elsewhere.", "Alone, the slab of FeGa₃ has rearranged, moving an atom of Ga by 2.5 Å, much as in the joined cell. Its bare levels are that slab's, and the work is measured against it.", "The comparison with measurements ranked the pairs of endings by their works of separation less the learned potential's costs of cutting their faces, and wasn't repeated with this ranking."]}, "run_times": ["structure search with the learned potential PET-MAD and D3 (182 atoms): 346 s on 16 vCPUs (AMD EPYC).", "r²SCAN+rVV10 potentials and edges of a bulk crystal in our DFT code, 2 runs (2 to 16 atoms): 4 to 7 s each on 16 vCPUs (AMD EPYC).", "HSE06 band edges of a bulk crystal in our DFT code (16 atoms): 9 s on 60 vCPUs (AMD EPYC).", "HSE06 band edges of a bulk crystal in our DFT code (2 atoms): 10 s on 16 vCPUs (Intel Xeon).", "r²SCAN+rVV10 relaxation of a slab in our DFT code, 5 runs (70 to 182 atoms): 72 to 1,022 s each on 16 vCPUs (AMD EPYC, Intel Xeon).", "r²SCAN+rVV10 single point of a slab in our DFT code, 2 runs (182 atoms): 349 to 670 s each on 60 vCPUs (AMD EPYC, Intel Xeon).", "r²SCAN+rVV10 single point of a slab in our DFT code, 3 runs (70 to 112 atoms): 98 to 280 s each on 16 vCPUs (AMD EPYC).", "r²SCAN+rVV10 single points of two or three slabs that differ in their far faces, for the ranking, in our DFT code (56 atoms): 105 s on 16 vCPUs (Intel Xeon).", "HSE06 band edges of FeGa₃, at listed points and over the zone, in our DFT code (16 atoms): 20 s on 16 vCPUs (AMD EPYC).", "HSE06 band edges of CaS, at listed points and over the zone, in our DFT code (2 atoms): 6 s on 16 vCPUs (Intel Xeon)."]}